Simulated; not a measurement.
{"formula": "MgOs2O6", "space_group": "P4_2/mnm", "property": "effective masses", "method": {"name": "r²SCAN without spin–orbit coupling or phonons, as the bare bands' conductivity masses, averaged over each edge's carriers at 300 K", "program": "The DFT code and BoltzTraP2 26.3.1", "known_error": "We have no test on magnets, whose masses depend strongly on the functional."}, "notes": ["A carrier's mass is the harmonic mean over directions.", "The distance to the next band is the least at one k-point, among the states within 0.1 eV of the edge.", "Spin–orbit coupling on its heavy atoms can change the masses markedly.", "The moments are held in their order, which a real crystal may have lost at 300 K. Another order, even of nearly the same energy, can halve or double a heavy mass.", "Coordinates of k are in the reciprocal axes of the conventional cell.", "The remaining notes are on the crystal's structure and ground state.", "The ground state's two gaps alone don't show whether spin–orbit coupling has inverted the bands.", "With spin–orbit coupling a gap in r²SCAN is usually too narrow, unless the bands are inverted, so it needn't be nearer the real one than the gap without.", "The magnetic orders were compared without spin–orbit coupling, which is strong on Os, and can change which is lowest.", "r²SCAN can choose the wrong magnetic order, or give one to a crystal that really has none."], "caution": "Some of these results are doubtful; see the notes after them.", "structure": {"cell": {"a": 4.61, "c": 9.151}, "sites": [["Mg", "2a", 0, 0, 0], ["Os", "4e", 0, 0, 0.3294], ["O", "4f", 0.3181, 0.3181, 0], ["O", "8j", 0.2985, 0.2985, 0.3249]], "relaxed_in": "r²SCAN", "starting_structure": "a guess, made by putting other elements into another crystal's structure, and relaxing or resizing it with learned potentials"}, "values": {"electron_mass_mₑ": 1.4, "electron_masses_by_direction_mₑ": {"in the ab plane": 1.3, "along c": 2.0}, "electron_density_of_states_mass_mₑ": 1.9, "effective_density_of_conduction_states_at_300_K_per_cm3": 6.6e+19, "conduction_bottom_at": "Γ", "distance_to_the_next_conduction_band_of_its_spin_eV": 0.06, "hole_mass_mₑ": 2.3, "hole_masses_by_direction_mₑ": {"in the ab plane": 1.6, "along c": 24}, "hole_density_of_states_mass_mₑ": 8.1, "effective_density_of_valence_states_at_300_K_per_cm3": 5.8e+20, "valence_top_at": "near k = (0.39, 0.39, 0)", "distance_to_the_next_valence_band_of_its_spin_eV": 0.0}, "ground_state": {"method": "r²SCAN", "program": "dft", "energy_above_hull_meV_per_atom": 0, "magnetic_order": "antiferromagnetic"}, "notes_on_the_results": {"notes": ["HSE06 puts the valence top near k = (0.5, 0.5, 0.24), so the holes' masses may differ from these.", "The gap of these bands, 0.36 eV, is well under HSE06's, 1.51, but HSE06 can overstate the gaps of such compounds, so either may be the nearer.", "The real crystal may be a metal, without these band edges.", "The remaining notes are on the crystal's structure and ground state.", "Without a U, the gap in r²SCAN of a compound with moments on an open d shell can be several times too narrow."]}, "run_times": {"this_property": ["r²SCAN single point with band energies, 6 runs (18 atoms, 192 k-points, spin-polarised): from 19 s (bands at 40 k-points) to 84 s (bands at 320 k-points) on 16 vCPUs, summing to 4.7 min.", "r²SCAN single point with band energies (18 atoms, 192 k-points, bands at 1 k-point, spin-polarised): 39 s on 4 vCPUs (Intel Xeon).", "BoltzTraP2, band interpolation and Boltzmann transport (18 atoms, 14 bands, 484 irreducible k-points): 21 s on 4 vCPUs (Intel Xeon).", "Together these used 80 vCPU-minutes."]}}